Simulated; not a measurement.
{"material": "Pnma Ca₂Si(100) on R-3m SnSb₂Te₄(0001)", "family": "junctions of semiconductors and insulators", "design": {"substrate": "SnSb2Te4", "film": "Ca2Si", "fit": 1}, "method": "One abrupt interface between two stoichiometric slabs in vacuum, at 0 K, with the film strained to the substrate. Indices are on the axes of each space group's standard setting. Each crystal was relaxed beforehand in r²SCAN+rVV10 in VASP. The learned potential PET-MAD ranked its faces and endings, and with D3 chose the arrangement, and but for magnetic metals and some other magnets set the film's thinning and inner displacements and each slab's far face, which DFT holds as they are. r²SCAN+rVV10 in our DFT code (PAW, 480 eV, dipole correction) relaxed up to 6 Å on each side of the interface, and the same atoms of each slab alone, for up to three pairs of endings. The values are those of the pair with the highest work of separation less the cost of its two cuts, which is the potential's less what the bare slabs gain in DFT. Band edges are those of the unstrained bulk crystals in HSE06, plus any spin–orbit shift from r²SCAN in VASP, lined up by the atoms' potentials in each slab's middle, and followed to the interface along any field there.", "check_against_measurements": {"summary": "The valence offsets were compared with published measurements on 103 pairs, whatever face was measured, and the conduction offsets on 40, many of them derived from measured gaps. They were 0.91 and 0.93 eV off (root mean square). Half of the valence offsets were within 0.38 eV, but 19 missed by over 1 eV, and the worst by 3.9 eV. Sorted afterwards, those with a face that is said to be made neutral by a partly filled plane, or with a warning of a field, did no better than predicting no change, and those with a gap of over 6 eV were about 1.2 eV off. The work and the dipole are unchecked. About a fifth of the library was added after this comparison: most of its magnets, ordered alloys and semimetals, every crystal of over 24 atoms, and those with Pr, Nd or a noble gas.", "properties": {"valence offset": {"bar": "missed, with a mean error in a change of 0.92 eV, against a bar of 0.35 and 1.76 for predicting no change", "least_change_taken_as_resolved": "0.95 eV"}, "conduction offset": {"bar": "missed, with a mean error in a change of 0.70 eV, against a bar of 0.35 and 1.42 for predicting no change", "least_change_taken_as_resolved": "0.95 eV"}}}, "known_limit": "Our DFT code often warns that a k-mesh, which is shifted off Γ, lacks the crystal's symmetry. For 107 bulk crystals with that warning, the HSE06 gaps were within 0.1 eV of VASP's. Its effect on the slabs is untested.", "warnings": ["Spin–orbit coupling may close or invert SnSb₂Te₄'s gap, which these edges don't allow for, so they may be out by a few tenths of an eV.", "Nothing tests how far the two crystals would react in time, or whether this interface could be grown. Other faces, endings or oxygen contents can give very different values."], "caution": "Some of these results are doubtful; see the notes after them.", "substrate": {"formula": "SnSb2Te4", "space_group": "R-3m", "lattice_lengths_A": [4.333, 4.333, 42.31], "face": "(0001)", "cells_in_the_ending": 1, "outer_planes_before_relaxing": "Te, Sb at 1.7 Å", "on_the_relaxed_bare_face": "each element's outermost atom lies at a depth of 0.0 Å for Te, 1.7 Å for Sb and 5.5 Å for Sn", "hse06_gap_eV": 0.22, "r2scan_rvv10_gap_without_spin_orbit_coupling_eV": 0.43, "spin_orbit_coupling_included": true, "bare_ionisation_energy_eV": 4.8, "bare_electron_affinity_eV": 4.58}, "film": {"formula": "Ca2Si", "space_group": "Pnma", "lattice_lengths_A": [7.59, 4.809, 8.998], "face": "(100)", "cells_in_the_ending": 1, "outer_planes_before_relaxing": "Ca, Ca at 1.0 Å, Si₂ at 1.8 Å, Ca at 2.5 Å (the cut goes through a plane of Ca₂, and leaves it partly filled, with Ca)", "on_the_relaxed_bare_face": "each element's outermost atom lies at a depth of 0.0 Å for Ca and 1.1 Å for Si", "note": "The lattice lengths are the unstrained crystal's, and the bare levels the strained film's.", "hse06_gap_eV": 0.68, "r2scan_rvv10_gap_without_spin_orbit_coupling_eV": 0.5, "spin_orbit_coupling_included": false, "bare_ionisation_energy_eV": 2.67, "bare_electron_affinity_eV": 1.99}, "fit": "3 cells of Ca₂Si(100) on 8 of SnSb₂Te₄(0001), with [001] along [1-210], in 130.1 Å² and 220 atoms; the film is strained by +4.0% and −3.7% in the plane and +0.1% along its normal", "values": {"valence_offset_eV": 0.41, "conduction_offset_eV": 0.87, "work_of_separation_J_per_m2": 0.99, "shortest_distance_across_A": 2.53, "interface_dipole_eV": -1.72, "alignment": "a broken gap (type III), with the lower conduction edge in SnSb₂Te₄ and the higher valence edge in Ca₂Si"}, "standard_errors": {"valence_offset_eV": 0.2, "conduction_offset_eV": 0.2, "interface_dipole_eV": 0.2}, "definitions": {"valence_offset_eV": "The film's valence edge less the substrate's.", "conduction_offset_eV": "The film's conduction edge less the substrate's.", "work_of_separation_J_per_m2": "The energy to part the interface into two relaxed slabs, with the film still strained.", "shortest_distance_across_A": "The shortest distance between an atom of the substrate and one of the film.", "interface_dipole_eV": "How far joining raises the film's levels against the substrate's, from where a common vacuum level puts them.", "standard_errors": "Rough allowances for tied endings, a field in a slab, charge in r²SCAN's bands or a semimetal's gap on the k-mesh. They aren't statistical, and leave out the method's own error."}, "search": ["the learned potential PET-MAD, with D3's dispersion, relaxed 32 placings, and has a work of separation of 1.18 J/m² for this one", "SnSb₂Te₄ ends, before relaxing and in one cell of its face, in Te, Sb at 1.7 Å", "Ca₂Si ends, before relaxing and in one cell of its face, in Ca, Ca at 1.0 Å, Si₂ at 1.8 Å, Ca at 2.5 Å (the cut goes through a plane of Ca₂, and leaves it partly filled, with Ca)"], "other_endings": [], "bonding": "shortest distance across 2.53 Å (Si–Te, the film's atom first); contacts within 1.17 times their covalent radii and 0.7 Å of both atoms' shortest: Si–Te 0.8 per nm² at 2.53 Å, Ca–Te 12.3 per nm² at 3.06–3.54 Å, Ca–Sb 0.8 per nm² at 3.21 Å", "structure": {"cell_A": [[8.666, 0.0, 0.0], [0.0, 15.01, 0.0], [0.0, 0.0, 64.0]], "symbols": "Te Sb Te Sn Te Sb Te Te Sb Te Sn Te Sb Te Te Sb Te Sn Te Sb Te Te Sb Te Sn Te Sb Te Te Sb Te Sn Te Sb Te Te Sb Te Sn Te Sb Te Te Sb Te Sn Te Sb Te Te Sb Te Sn Te Sb Te Te Sb Te Sn Te Sb Te Te Sb Te Sn Te Sb Te Te Sb Te Sn Te Sb Te Te Sb Te Sn Te Sb Te Te Sb Te Sn Te Sb Te Te Sb Te Sn Te Sb Te Te Sb Te Sn Te Sb Te Te Sb Te Sn Te Sb Te Ca Ca Si Si Ca Ca Ca Ca Si Si Ca Ca Ca Ca Si Si Ca Ca Ca Ca Si Si Ca Ca Ca Ca Si Si Ca Ca Ca Ca Si Si Ca Ca Ca Ca Si Si Ca Ca Ca Ca Si Si Ca Ca Ca Ca Si Si Ca Ca Ca Ca Si Si Ca Ca Ca Ca Si Si Ca Ca Ca Ca Si Si Ca Ca Ca Ca Si Si Ca Ca Ca Ca Si Si Ca Ca Ca Ca Si Si Ca Ca Ca Ca Si Si Ca Ca Ca Ca Si Si Ca Ca Ca Ca Si Si Ca Ca", "substrate_atoms": 112, "positions_from_the_learned_potential_A": [[2.17, 1.25, 7.34], [0.0, 0.01, 9.01], [8.66, 2.5, 10.99], [2.17, 1.25, 12.86], [0.0, 0.0, 14.74], [8.67, 2.5, 16.72], [2.17, 1.25, 18.38], [0.0, 0.0, 21.45], [0.0, 2.5, 23.11], [2.17, 1.25, 25.09], [0.0, 0.0, 26.97], [0.0, 2.47, 28.96], [2.02, 1.3, 30.97], [2.18, 3.76, 32.76], [6.5, 1.25, 7.34], [4.34, 0.01, 9.01], [4.33, 2.5, 10.99], [6.5, 1.25, 12.86], [4.33, 0.0, 14.74], [4.33, 2.5, 16.72], [6.5, 1.25, 18.38], [4.33, 0.0, 21.45], [4.33, 2.5, 23.11], [6.5, 1.25, 25.09], [4.33, 0.0, 26.97], [4.39, 2.42, 28.85], [6.46, 1.19, 30.66], [6.45, 3.66, 32.3], [4.33, 5.01, 7.34], [2.17, 3.76, 9.01], [2.16, 6.26, 10.99], [4.33, 5.0, 12.86], [2.17, 3.75, 14.74], [2.17, 6.25, 16.72], [4.33, 5.0, 18.38], [2.17, 3.75, 21.45], [2.17, 6.25, 23.11], [4.33, 5.0, 25.09], [2.17, 3.75, 26.97], [2.16, 6.29, 28.85], [4.21, 5.01, 30.84], [5.2, 6.51, 34.5], [2.17, 8.76, 7.34], [0.0, 7.51, 9.01], [8.66, 10.01, 10.99], [2.17, 8.76, 12.86], [0.0, 7.5, 14.74], [8.67, 10.01, 16.72], [2.17, 8.76, 18.38], [0.0, 7.5, 21.45], [0.0, 10.01, 23.11], [2.17, 8.76, 25.09], [0.0, 7.5, 26.97], [0.02, 10.06, 28.81], [3.94, 7.63, 32.1], [2.14, 11.16, 32.42], [0.0, 5.01, 7.34], [6.5, 3.76, 9.01], [6.5, 6.26, 10.99], [0.0, 5.0, 12.86], [6.5, 3.75, 14.74], [6.5, 6.25, 16.72], [8.67, 5.0, 18.38], [6.5, 3.75, 21.45], [6.5, 6.25, 23.11], [8.67, 5.0, 25.09], [6.5, 3.75, 26.97], [6.47, 6.25, 28.96], [0.07, 5.23, 30.66], [0.0, 7.66, 32.31], [6.5, 8.76, 7.34], [4.34, 7.51, 9.01], [4.33, 10.01, 10.99], [6.5, 8.76, 12.86], [4.33, 7.5, 14.74], [4.33, 10.01, 16.72], [6.5, 8.76, 18.38], [4.33, 7.5, 21.45], [4.33, 10.01, 23.11], [6.5, 8.76, 25.09], [4.33, 7.5, 26.97], [4.31, 10.01, 28.81], [6.28, 8.78, 30.77], [6.52, 11.37, 32.5], [4.33, 12.51, 7.34], [2.17, 11.26, 9.01], [2.16, 13.76, 10.99], [4.33, 12.51, 12.86], [2.17, 11.26, 14.74], [2.17, 13.76, 16.72], [4.33, 12.51, 18.38], [2.17, 11.26, 21.45], [2.17, 13.76, 23.11], [4.33, 12.51, 25.09], [2.17, 11.26, 26.97], [2.17, 13.81, 28.9], [4.27, 12.53, 30.76], [4.33, 14.96, 32.61], [0.0, 12.51, 7.34], [6.5, 11.26, 9.01], [6.5, 13.76, 10.99], [0.0, 12.51, 12.86], [6.5, 11.26, 14.74], [6.5, 13.76, 16.72], [8.67, 12.51, 18.38], [6.5, 11.26, 21.45], [6.5, 13.76, 23.11], [8.67, 12.51, 25.09], [6.5, 11.26, 26.97], [6.47, 13.72, 28.81], [0.1, 12.31, 30.71], [0.05, 0.08, 32.72], [7.2, 5.98, 56.66], [3.64, 5.98, 56.12], [5.48, 8.49, 55.57], [1.01, 5.98, 55.03], [8.34, 8.48, 54.49], [3.02, 8.48, 53.55], [6.18, 5.98, 53.22], [0.94, 5.98, 52.1], [8.11, 8.48, 51.5], [3.78, 5.98, 51.4], [5.27, 8.49, 50.73], [1.83, 8.48, 49.68], [7.35, 5.99, 49.42], [3.91, 5.98, 48.36], [5.41, 8.49, 47.7], [1.08, 5.99, 47.6], [8.24, 8.48, 46.93], [3.01, 8.49, 45.87], [6.17, 5.98, 45.62], [0.94, 5.99, 44.56], [8.11, 8.48, 43.9], [3.78, 5.98, 43.8], [5.27, 8.49, 43.13], [1.83, 8.48, 42.08], [7.35, 5.99, 41.82], [3.91, 5.98, 40.76], [5.41, 8.49, 40.1], [1.07, 5.96, 40.22], [8.26, 8.5, 39.38], [3.18, 8.62, 38.07], [6.15, 5.95, 37.86], [0.92, 5.86, 37.31], [8.45, 8.35, 36.47], [3.53, 5.93, 36.34], [6.26, 9.42, 34.88], [2.17, 8.57, 34.59], [7.2, 10.98, 56.66], [3.64, 10.98, 56.12], [5.48, 13.49, 55.57], [1.01, 10.98, 55.03], [8.34, 13.48, 54.49], [3.02, 13.49, 53.55], [6.18, 10.99, 53.22], [0.94, 10.98, 52.1], [8.11, 13.48, 51.5], [3.78, 10.98, 51.4], [5.27, 13.49, 50.73], [1.83, 13.49, 49.68], [7.35, 10.99, 49.42], [3.91, 10.99, 48.36], [5.41, 13.49, 47.7], [1.08, 10.99, 47.6], [8.24, 13.49, 46.93], [3.01, 13.49, 45.87], [6.17, 10.98, 45.62], [0.94, 10.99, 44.56], [8.11, 13.48, 43.9], [3.78, 10.98, 43.8], [5.27, 13.49, 43.13], [1.83, 13.49, 42.08], [7.35, 10.99, 41.82], [3.91, 10.99, 40.76], [5.41, 13.49, 40.1], [1.06, 11.01, 40.08], [8.28, 13.57, 39.39], [2.96, 13.65, 38.11], [6.15, 11.2, 38.06], [0.92, 11.0, 36.97], [8.31, 13.59, 36.49], [3.85, 11.02, 36.16], [5.75, 13.47, 35.06], [2.13, 13.4, 34.57], [7.2, 0.98, 56.66], [3.64, 0.98, 56.12], [5.48, 3.48, 55.57], [1.01, 0.98, 55.03], [8.34, 3.48, 54.49], [3.02, 3.48, 53.55], [6.18, 0.98, 53.22], [0.94, 0.97, 52.1], [8.11, 3.48, 51.5], [3.78, 0.97, 51.4], [5.27, 3.48, 50.73], [1.83, 3.48, 49.68], [7.35, 0.98, 49.42], [3.91, 0.98, 48.36], [5.41, 3.48, 47.7], [1.08, 0.98, 47.6], [8.24, 3.48, 46.93], [3.01, 3.48, 45.87], [6.17, 0.98, 45.62], [0.94, 0.98, 44.56], [8.11, 3.48, 43.9], [3.78, 0.97, 43.8], [5.27, 3.48, 43.13], [1.83, 3.48, 42.08], [7.35, 0.98, 41.82], [3.91, 0.98, 40.76], [5.41, 3.48, 40.1], [1.1, 1.0, 40.14], [8.23, 3.43, 39.42], [3.09, 3.12, 38.14], [6.28, 0.99, 37.78], [0.7, 1.37, 35.69], [7.67, 3.63, 36.56], [3.7, 0.8, 36.22], [4.85, 3.29, 34.95], [8.22, 5.38, 34.29]], "relaxed_positions_A": [[2.17, 1.25, 7.34], [0.0, 0.01, 9.01], [8.66, 2.5, 10.99], [2.17, 1.25, 12.86], [0.0, 0.0, 14.74], [8.67, 2.5, 16.72], [2.17, 1.25, 18.38], [0.0, 0.0, 21.45], [0.0, 2.5, 23.11], [2.17, 1.25, 25.09], [0.0, 0.0, 26.97], [0.01, 2.48, 28.93], [2.04, 1.32, 30.99], [2.18, 3.78, 32.75], [6.5, 1.25, 7.34], [4.34, 0.01, 9.01], [4.33, 2.5, 10.99], [6.5, 1.25, 12.86], [4.33, 0.0, 14.74], [4.33, 2.5, 16.72], [6.5, 1.25, 18.38], [4.33, 0.0, 21.45], [4.33, 2.5, 23.11], [6.5, 1.25, 25.09], [4.33, 0.0, 26.97], [4.37, 2.44, 28.83], [6.49, 1.23, 30.65], [6.45, 3.69, 32.31], [4.33, 5.01, 7.34], [2.17, 3.76, 9.01], [2.16, 6.26, 10.99], [4.33, 5.0, 12.86], [2.17, 3.75, 14.74], [2.17, 6.25, 16.72], [4.33, 5.0, 18.38], [2.17, 3.75, 21.45], [2.17, 6.25, 23.11], [4.33, 5.0, 25.09], [2.17, 3.75, 26.97], [2.17, 6.27, 28.81], [4.25, 5.05, 30.87], [5.21, 6.49, 34.62], [2.17, 8.76, 7.34], [0.0, 7.51, 9.01], [8.66, 10.01, 10.99], [2.17, 8.76, 12.86], [0.0, 7.5, 14.74], [8.67, 10.01, 16.72], [2.17, 8.76, 18.38], [0.0, 7.5, 21.45], [0.0, 10.01, 23.11], [2.17, 8.76, 25.09], [0.0, 7.5, 26.97], [0.03, 10.04, 28.82], [4.01, 7.64, 32.11], [2.17, 11.16, 32.41], [0.0, 5.01, 7.34], [6.5, 3.76, 9.01], [6.5, 6.26, 10.99], [0.0, 5.0, 12.86], [6.5, 3.75, 14.74], [6.5, 6.25, 16.72], [8.67, 5.0, 18.38], [6.5, 3.75, 21.45], [6.5, 6.25, 23.11], [8.67, 5.0, 25.09], [6.5, 3.75, 26.97], [6.47, 6.26, 28.91], [0.07, 5.31, 30.64], [-0.04, 7.66, 32.34], [6.5, 8.76, 7.34], [4.34, 7.51, 9.01], [4.33, 10.01, 10.99], [6.5, 8.76, 12.86], [4.33, 7.5, 14.74], [4.33, 10.01, 16.72], [6.5, 8.76, 18.38], [4.33, 7.5, 21.45], [4.33, 10.01, 23.11], [6.5, 8.76, 25.09], [4.33, 7.5, 26.97], [4.29, 10.01, 28.82], [6.28, 8.81, 30.76], [6.51, 11.35, 32.48], [4.33, 12.51, 7.34], [2.17, 11.26, 9.01], [2.16, 13.76, 10.99], [4.33, 12.51, 12.86], [2.17, 11.26, 14.74], [2.17, 13.76, 16.72], [4.33, 12.51, 18.38], [2.17, 11.26, 21.45], [2.17, 13.76, 23.11], [4.33, 12.51, 25.09], [2.17, 11.26, 26.97], [2.17, 13.8, 28.91], [4.26, 12.56, 30.8], [4.31, 15.01, 32.68], [0.0, 12.51, 7.34], [6.5, 11.26, 9.01], [6.5, 13.76, 10.99], [0.0, 12.51, 12.86], [6.5, 11.26, 14.74], [6.5, 13.76, 16.72], [8.67, 12.51, 18.38], [6.5, 11.26, 21.45], [6.5, 13.76, 23.11], [8.67, 12.51, 25.09], [6.5, 11.26, 26.97], [6.48, 13.74, 28.84], [0.12, 12.33, 30.71], [0.03, 0.06, 32.69], [7.21, 5.96, 56.63], [3.65, 5.96, 56.09], [5.5, 8.47, 55.54], [1.02, 5.96, 55.0], [8.35, 8.46, 54.47], [3.03, 8.46, 53.53], [6.19, 5.96, 53.2], [0.96, 5.96, 52.07], [8.12, 8.46, 51.47], [3.79, 5.96, 51.37], [5.29, 8.47, 50.71], [1.84, 8.46, 49.65], [7.36, 5.97, 49.4], [3.92, 5.96, 48.34], [5.42, 8.47, 47.67], [1.09, 5.97, 47.57], [8.26, 8.47, 46.91], [3.03, 8.47, 45.85], [6.18, 5.96, 45.59], [0.95, 5.97, 44.54], [8.12, 8.46, 43.88], [3.79, 5.96, 43.77], [5.29, 8.47, 43.11], [1.84, 8.46, 42.05], [7.36, 5.97, 41.8], [3.92, 5.96, 40.74], [5.42, 8.47, 40.07], [1.09, 5.94, 40.21], [8.28, 8.48, 39.38], [3.14, 8.58, 38.1], [6.17, 5.99, 37.9], [0.91, 5.83, 37.33], [8.47, 8.3, 36.44], [3.54, 5.87, 36.42], [6.23, 9.39, 34.88], [2.23, 8.54, 34.63], [7.21, 10.97, 56.63], [3.65, 10.97, 56.09], [5.5, 13.47, 55.54], [1.02, 10.96, 55.0], [8.35, 13.47, 54.47], [3.03, 13.47, 53.53], [6.19, 10.97, 53.2], [0.96, 10.96, 52.07], [8.12, 13.47, 51.47], [3.79, 10.96, 51.37], [5.29, 13.47, 50.71], [1.84, 13.47, 49.65], [7.36, 10.97, 49.4], [3.92, 10.97, 48.34], [5.42, 13.47, 47.67], [1.09, 10.97, 47.57], [8.26, 13.47, 46.91], [3.03, 13.47, 45.85], [6.18, 10.97, 45.59], [0.95, 10.97, 44.54], [8.12, 13.47, 43.88], [3.79, 10.96, 43.77], [5.29, 13.47, 43.11], [1.84, 13.47, 42.05], [7.36, 10.97, 41.8], [3.92, 10.97, 40.74], [5.42, 13.47, 40.07], [1.08, 11.0, 40.02], [8.28, 13.53, 39.4], [2.94, 13.59, 38.11], [6.16, 11.13, 38.06], [0.89, 10.98, 36.93], [8.33, 13.6, 36.48], [3.84, 11.0, 36.11], [5.71, 13.42, 35.15], [2.12, 13.38, 34.58], [7.21, 0.96, 56.63], [3.65, 0.96, 56.09], [5.5, 3.46, 55.54], [1.02, 0.96, 55.0], [8.35, 3.46, 54.47], [3.03, 3.46, 53.53], [6.19, 0.96, 53.2], [0.96, 0.96, 52.07], [8.12, 3.46, 51.47], [3.79, 0.95, 51.37], [5.29, 3.47, 50.71], [1.84, 3.46, 49.65], [7.36, 0.96, 49.4], [3.92, 0.96, 48.34], [5.42, 3.47, 47.67], [1.09, 0.97, 47.57], [8.26, 3.46, 46.91], [3.03, 3.47, 45.85], [6.18, 0.96, 45.59], [0.95, 0.96, 44.54], [8.12, 3.46, 43.88], [3.79, 0.95, 43.77], [5.29, 3.47, 43.11], [1.84, 3.46, 42.05], [7.36, 0.96, 41.8], [3.92, 0.96, 40.74], [5.42, 3.47, 40.07], [1.13, 0.98, 40.03], [8.24, 3.43, 39.44], [3.09, 3.13, 38.15], [6.3, 0.97, 37.81], [0.69, 1.36, 35.75], [7.64, 3.6, 36.58], [3.7, 0.77, 36.18], [4.86, 3.3, 35.0], [8.22, 5.38, 34.34]], "largest_force_eV_per_A": 0.026}, "notes_on_the_results": {"warnings": ["Ca₂Si's bare levels, and so the dipole, are those of its partly filled plane, and may be far from a real surface's. So may the line-up, where the crystals hardly bond.", "In r²SCAN's narrower gaps the two crystals' bands overlap, so charge that passes between them may make the offsets too small.", "The joined cell has rearranged, moving an atom of Te in SnSb₂Te₄ by 2.5 Å and an atom of Ca in Ca₂Si by 3.0 Å, and another search could end elsewhere.", "The crystals have begun to react or mix, and the values include that. These atoms have lost at least half of their shortest bonds to their own crystal, and are bonded to the other: 1 Te of SnSb₂Te₄ (from Sb to Si) and 1 Sb of SnSb₂Te₄ (from Te to Ca).", "Alone, the slab of Ca₂Si has rearranged, moving an atom of Ca by 3.2 Å, much as in the joined cell. Its bare levels are that slab's, and the work is measured against it."]}, "run_times": ["structure search with the learned potential PET-MAD and D3 (220 atoms): 253 s on 16 vCPUs (Intel Xeon).", "r²SCAN+rVV10 potentials and edges of a bulk crystal in our DFT code, 2 runs (7 to 12 atoms): 6 to 7 s each on 16 vCPUs (AMD EPYC).", "HSE06 band edges of a bulk crystal in our DFT code, 2 runs (7 to 12 atoms): 11 to 19 s each on 16 vCPUs (AMD EPYC, Intel Xeon).", "r²SCAN+rVV10 relaxation of a slab in our DFT code, 3 runs (108 to 220 atoms): 118 to 2,771 s each on 16 vCPUs (AMD EPYC, Intel Xeon).", "r²SCAN+rVV10 single point of a slab in our DFT code (220 atoms): 541 s on 60 vCPUs (Intel Xeon).", "r²SCAN+rVV10 single point of a slab in our DFT code, 2 runs (108 to 112 atoms): 86 to 96 s each on 16 vCPUs (AMD EPYC)."]}